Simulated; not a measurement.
{"film": "amorphous InGaZnO₄", "defect": "one added F", "series": "Added F atoms in amorphous InGaZnO₄, from site to site", "method": "Plane-wave PAW DFT in our DFT code, at the one k-point (¼, ¼, ¼) and at the film's own fixed lattice. r²SCAN found the structures, with the middle of a smooth cutoff at 330 eV in the searches and then at 540 eV. HSE06, DD-PBE0 and HISS are single points at those structures, at 510 eV. DD-PBE0 has 1/ε∞ = 0.276 of exact exchange, by the film's calculated ε∞, and HISS is a double range-separated hybrid. An even number of electrons was relaxed without spin, and then tested for a lower magnetic state in r²SCAN, but not in the hybrids. \"HSE06, relaxed\" is no single point, but has each structure converged again in HSE06. At each charge DFT relaxed starting structures about the site. Where a first round of those gave a form of the wanted sort, with an even number of electrons, a learned potential proposed more. The lowest form of that sort was taken, which needn't be the lowest in the cell. Where hops were searched, it then settled, step by step, into any lower minimum that it reaches with its charge kept, either over less than 0.2 eV or, if that minimum is no hop away, by a way no higher than its lowest hop. The film wasn't annealed about it. Only the ion F⁻ was searched, between the film's atoms or in the place of an O that it pushes out. The first starts lay within about 3.5 Å of the chosen O, and were followed wherever they relaxed to. A hop moves the defect by over 1.5 Å, or changes which anions are bonded to each other. It keeps its charge all the way, and in r²SCAN has a barrier back of at least 0.15 eV. Ways on which the charge leaves for a band weren't aimed at, and don't count. A move of under 2.5 Å counts only if the ion both loses a metal and gains one. Changing places with an O was hardly searched. A hop may only cross the void that it's in, and leaving that can take several times as much, so the lowest doesn't show how mobile it is. A hop's barrier is r²SCAN's highest saddle over the start, with no zero-point energy or correction for images. Where it has several, those within 0.1 eV of that one were tested too, and some lower ones, as where its prefactor is large. Its rate adds the waiting time over any of them that lengthens the wait by a quarter or more in some method. An untested one may still be the slowest. A rate is along that one way, and counts no time in any minimum but the start. A hop's end may fall further. A single hop may be undone, so these aren't the activation energies of diffusion. Climbing-image nudged elastic bands (NEBs) ran towards the likeliest neighbouring minima. A saddle was sought at each hump, and any that converged was relaxed down both sides, until saddles, or NEBs with no hump, joined the two ends, or a few rounds had run. The lowest hops found are given, with each sort of end in turn. Rates are from harmonic transition-state theory with quantum modes and no thermal expansion, times Skodje and Truhlar's tunnelling factor for a parabolic barrier. A prefactor is one saddle's rate divided by exp(−barrier/kT), so it includes the zero-point energy, which the barrier leaves out. Every method's rate has r²SCAN's prefactor, in which any other mode within 15 cm⁻¹ of zero counts as 15. The modes are the whole cell's, at the lower cutoff. Structures and charges are r²SCAN's. A way that was still unjoined after a few rounds of NEBs was dropped, unless those put it under every joined hop, in which case more were run. In, Ga and Zn count as bonded to O, F or N within 2.65, 2.35 and 2.5 Å, and to Cl within 0.35 more. Two anions are bonded within 2.1 Å, or 2.3 with Cl. A metal's count of O leaves out an added O₂. Its bond to O is broken or made if it passes that length by 0.15 Å on both sides.", "film's_making": "The film is modelled by 8 cubic, periodic and stoichiometric cells of 168 atoms, with no surface and no hydrogen of their own. A learned potential cooled each from a melt, at 10 K/ps from 1,900 to 700 K, at no pressure. r²SCAN relaxed the cells to zero pressure, though a cube keeps a shear stress of about 1 GPa, and aged them: it put a vacancy (neutral, and +2) or a proton at each O, or a hydride beside each metal atom, relaxed, undid that and relaxed again, and kept any form that was over 0.04 eV lower with no O–O or metal–metal bond. A wider search can still find lower ones. A sputtered or ALD film isn't made so, and its structure may differ.", "known_errors": "At 14 sites of seven such defects in two compositions, r²SCAN's search was repeated with about twice the starts and paths. Two, of F and Cl in an O's place, found lower starts and hadn't ended. Of the others' 14 lowest barriers, eight stayed within 0.05 eV, and six fell, by 3 to 23%, so a lower hop is often missed. Converged again in cells four times as large, in r²SCAN at the lower cutoff, 13 barriers moved by 0.06 eV (root mean square; 4% of their mean), and one of them by about 20%. Another, which moves 26 atoms, didn't converge there. At the same structures, 94 r²SCAN barriers, none of them O₂'s, differed in VASP by 0.05 eV (root mean square; 4% of their mean), and the oxide ion's by 9%. Against the RPA at the same structures, 131 barriers of F, Cl, N₂ and the oxide ion differed by 8% in r²SCAN, 4% in HSE06, 5% in DD-PBE0 and 14% in HISS (root mean squares, over their mean of 1.3 eV). These defects' prefactors weren't tested, and nor was the harmonic approximation.", "lab_check": "We know of no measured barrier or rate that is surely this defect's, so these values are unchecked.", "cell": {"atoms": "In24 Ga24 Zn24 O96", "side_Å": 12.92, "film's_density_g/cm³": 5.84}, "site": "cell 3, site 151, an O that was chosen at random, apart from its cell's others, though its defect then led to a lower form of the cell", "charges": [{"charge": "−1", "start": {"it_is": "a fluoride ion", "its_anions": [{"atom": "F", "its_metals_(and_how_many_O_each_has)": "Ga at 1.99 Å (4 O), Zn at 2.32 Å (4 O)", "Bader_charge_e": -0.82}]}, "search": "21 relaxations at neighbouring places, 20 NEBs and 20 saddles, some of which may be the same", "hops": [{"hop": "F moves to another place", "its_move_Å": 4.4, "its_metals": {"kept": "none", "lost": "GaZn", "gained": "GaZn2"}, "saddles_on_the_way": 1, "film's_change": {"furthest_move": "F by 4.40 Å", "move_over_0.5_Å": "1 F, 3 O and 2 In", "bonds_broken": "3 In–O and 1 Zn–O", "bonds_made": "3 In–O and 1 Zn–O"}, "saddle": {"its_unstable_mode_moves_most": "F", "its_anions": [{"atom": "F", "its_metals_(and_how_many_O_each_has)": "Ga at 2.00 Å (4 O), Ga at 2.07 Å (5 O), Zn at 2.27 Å (4 O)", "Bader_charge_e": -0.81}], "atoms_within_3.5_Å_of_the_moving_F_xyz": "F 0.00 0.00 0.00; Ga -1.53 -0.72 -1.07; Ga 1.66 -0.89 -0.85; Zn 1.33 1.23 1.37; O 0.07 -1.55 -1.86; O -2.40 -0.08 0.55; O 2.31 -0.40 0.82; O 1.82 1.33 -1.43; O -0.50 1.99 1.74; Zn 0.18 1.34 -2.49; O -1.62 0.63 -2.31; Ga -2.19 1.74 0.97; Ga -1.99 -1.15 2.10; O -0.30 -1.30 2.87; O 1.72 -2.77 -0.23", "imaginary_wavenumber_cm⁻¹": 30}, "end": {"it_is": "a fluoride ion", "its_anions": [{"atom": "F", "its_metals_(and_how_many_O_each_has)": "Zn at 2.09 Å (4 O), Ga at 2.14 Å (4 O), Zn at 2.32 Å (4 O)", "Bader_charge_e": -0.82}]}, "end_over_the_start_eV": {"r²SCAN": 0.87, "HSE06": 0.94, "DD-PBE0": 0.94, "HISS": 0.95, "HSE06, relaxed": 0.93}, "barrier_eV": {"r²SCAN": 1.22, "HSE06": 1.39, "DD-PBE0": 1.43, "HISS": 1.62, "HSE06, relaxed": 1.39}, "barrier's_range_across_methods": {"eV": 0.41, "percent_of_their_mean": 29}, "zero-point_change_eV": -0.07, "rates": {"100 °C": {"prefactor_THz": 110.0, "log10_of_the_rate_per_second": {"r²SCAN": -2.4, "HSE06": -4.8, "DD-PBE0": -5.2, "HISS": -7.9, "HSE06, relaxed": -4.8}, "range_in_decades": 5.5}, "250 °C": {"prefactor_THz": 80.0, "log10_of_the_rate_per_second": {"r²SCAN": 2.2, "HSE06": 0.5, "DD-PBE0": 0.2, "HISS": -1.7, "HSE06, relaxed": 0.5}, "range_in_decades": 3.9}, "400 °C": {"prefactor_THz": 70.0, "log10_of_the_rate_per_second": {"r²SCAN": 4.7, "HSE06": 3.4, "DD-PBE0": 3.2, "HISS": 1.7, "HSE06, relaxed": 3.4}, "range_in_decades": 3.0}}}, {"hop": "F moves to another place", "its_move_Å": 4.13, "its_metals": {"kept": "none", "lost": "GaZn", "gained": "InGa"}, "saddles_on_the_way": 2, "film's_change": {"furthest_move": "F by 4.13 Å", "move_over_0.5_Å": "1 F, 1 In and 1 O", "bonds_broken": "1 In–O", "bonds_made": "1 In–O"}, "saddle": {"its_unstable_mode_moves_most": "F", "its_anions": [{"atom": "F", "its_metals_(and_how_many_O_each_has)": "Ga at 2.03 Å (4 O), In at 2.23 Å (5 O)", "Bader_charge_e": -0.8}], "atoms_within_3.5_Å_of_the_moving_F_xyz": "F 0.00 0.00 0.00; Ga -0.10 -2.00 0.32; In -0.93 1.89 0.74; O -1.88 -1.40 0.66; O 1.00 2.46 0.22; O 1.58 0.30 -2.14; O 1.68 -2.21 -0.22; Zn 0.72 2.08 -1.77; Ga -2.86 -0.49 -0.60; O -1.03 1.13 2.71; O -2.93 1.11 0.28; O 0.04 -2.28 2.18; In -1.56 -0.98 2.69; O -1.07 2.82 -1.35", "imaginary_wavenumber_cm⁻¹": 54}, "end": {"it_is": "a fluoride ion", "its_anions": [{"atom": "F", "its_metals_(and_how_many_O_each_has)": "Ga at 2.12 Å (4 O), In at 2.18 Å (5 O)", "Bader_charge_e": -0.8}]}, "end_over_the_start_eV": {"r²SCAN": 0.61, "HSE06": 0.65, "DD-PBE0": 0.65, "HISS": 0.63, "HSE06, relaxed": 0.64}, "barrier_eV": {"r²SCAN": 1.46, "HSE06": 1.47, "DD-PBE0": 1.47, "HISS": 1.47, "HSE06, relaxed": 1.47}, "barrier's_range_across_methods": {"eV": 0.01, "percent_of_their_mean": 1}, "zero-point_change_eV": 0.01, "rates": {"100 °C": {"prefactor_THz": 2.1, "log10_of_the_rate_per_second": {"r²SCAN": -7.4, "HSE06": -7.5, "DD-PBE0": -7.6, "HISS": -7.5, "HSE06, relaxed": -7.6}, "range_in_decades": 0.1}, "250 °C": {"prefactor_THz": 2.3, "log10_of_the_rate_per_second": {"r²SCAN": -1.7, "HSE06": -1.8, "DD-PBE0": -1.8, "HISS": -1.8, "HSE06, relaxed": -1.8}, "range_in_decades": 0.1}, "400 °C": {"prefactor_THz": 2.4, "log10_of_the_rate_per_second": {"r²SCAN": 1.4, "HSE06": 1.4, "DD-PBE0": 1.4, "HISS": 1.4, "HSE06, relaxed": 1.4}, "range_in_decades": 0.1}}}], "barriers_of_the_other_hops_that_were_found,_in_r²SCAN_at_the_lower_cutoff_eV": [1.7, 2.07, 2.17, 2.24, 2.26, 2.39]}], "note_on_the_runs": "A run of rough relaxations has up to four, with the time of all and the steps of the longest.", "run_times": ["rough r²SCAN relaxations of a search, in our DFT code, 6 runs (169 atoms): 182 to 1,611 s each on 4 vCPUs (AMD EPYC, Intel Xeon).", "rough r²SCAN bands, with their saddles and descents, in our DFT code, 20 runs (169 atoms): 371 to 3,662 s each on 4 vCPUs (AMD EPYC, Intel Xeon).", "r²SCAN saddle search and single point, in our DFT code, 2 runs (169 atoms): 381 to 1,396 s each on 8 vCPUs (AMD EPYC, Intel Xeon).", "single points in HSE06, DD-PBE0, HISS, with the search for lower states, in our DFT code, 4 runs (169 atoms): 40 to 63 s each on one H100.", "HSE06 saddle search and single point, in our DFT code, 2 runs (169 atoms): 32 to 72 s each on one H100.", "r²SCAN relaxation and single point, in our DFT code, 2 runs (169 atoms): 286 to 390 s each on 8 vCPUs (Intel Xeon).", "HSE06 relaxation and single point, in our DFT code, 2 runs (169 atoms): 23 to 38 s each on one H100.", "the whole cell's rough r²SCAN force constants, by finite differences, in our DFT code, 3 runs (169 atoms): 208 to 242 s each on one H100."]}